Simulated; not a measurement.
{"formula": "Rb2LiZnF6", "space_group": "R-3m", "property": "magnetic ordering temperature, exchange couplings and magnons", "method": {"name": "r²SCAN linear response, with a classical Monte Carlo", "program": "The DFT code and UppASD 6.0.2"}, "notes": ["These values belong to the calculated collinear order, which may well not be the real one, and another order would have others.", "The spins are turned slightly, with all the electrons free to relax, and the energy is mapped on E = −Σ J e·e over pairs of unit vectors, so a positive J favours parallel spins.", "The Curie–Weiss temperature is much rougher than an ordering temperature, and can have the wrong sign where couplings compete.", "A coupling's neighbours are the number of such pairs that an atom of its first site has, on average.", "An element's sites are numbered as they come in the structure.", "The remaining notes are on the crystal's structure and ground state.", "Without a U, r²SCAN can turn an insulating oxide or halide with moments into a metal.", "r²SCAN can give a metal moments that are too large, or that the real one lacks, and can choose the wrong order."], "caution": "Some of these results are doubtful; see the notes after them.", "values": {"curie_temperature_K": 54, "mean_field_temperature_K": 72, "curie_weiss_temperature_K": 70, "model_keeps_the_order": true, "magnon_bandwidth_meV": 67, "spin_wave_stiffness_meV_Å2": 188, "exchange_stiffness_pJ_per_m": 0.54, "mean_spins_with_what_they_induce_μB": {"Zn1": 0.8, "Zn2": 1.2}, "chief_couplings": [{"pair": "Zn1–Zn1", "distance_Å": 5.84, "neighbours": 6, "J_meV": 2.54}, {"pair": "Zn2–Zn2", "distance_Å": 5.84, "neighbours": 6, "J_meV": 2.39}, {"pair": "Zn1–Zn2", "distance_Å": 5.84, "neighbours": 6, "J_meV": 0.62}]}, "structure": {"cell": {"a": 5.835, "c": 28.654}, "sites": [["Rb", "6c", 0, 0, 0.1256], ["Rb", "6c", 0, 0, 0.287], ["Li", "6c", 0, 0, 0.4047], ["Zn", "3a", 0, 0, 0], ["Zn", "3b", 0, 0, 0.5], ["F", "18h", 0.1499, 0.8501, 0.4589], ["F", "18h", 0.1607, 0.8393, 0.039]], "relaxed_in": "r²SCAN", "starting_structure": "a guess, made by putting other elements into another crystal's structure, and relaxing or resizing it with learned potentials"}, "ground_state": {"method": "r²SCAN", "program": "dft", "energy_above_hull_meV_per_atom": 7, "magnetic_order": "ferromagnetic", "kind_of_order_is_decided_in_this_method": false}, "notes_on_the_results": {"notes": ["No d or f shell in it has a moment of over 0.25 μB, so the model takes the atoms with the largest moments for its spins. Such moments needn't act as rigid spins, so its temperatures may be far off.", "An oxide or a halide without a gap is often a false metal, whose couplings can be far from the real crystal's.", "In this calculation it is a metal. The moment on F1 (0.15 μB) counts as induced, and not as a spin. Induced moments are by Hirshfeld's partitioning.", "All of one atom's couplings add up to: Zn1 +19.0, Zn2 +18.1 meV. The model fades them out between 12 and 24 Å, and each sum is of the faded ones, though the chief couplings are given whole.", "In the model this order is stable against every small turn, so no spiral, canting or other order lies lower.", "Pairs with the small moments of Zn1 carry 62% of the couplings. Such moments change their size as they turn, which the model leaves out, so the temperatures are rough.", "The magnons are from linear spin-wave theory without anisotropy. Their stiffness is the geometric mean of three principal values that run from 87 to 280 meV Å². The higher magnons would be broadened by the electrons' spin flips.", "The response is on a k-mesh of 392 points, with a smearing of 0.1 eV.", "A metal's distant couplings converge slowly. In our test on 142 metals of up to 16 atoms, by the force theorem, a k-mesh 1.5 times as fine, with the couplings faded out by 36 Å, changed the mean-field temperature by a median 1%. It changed those stiffnesses and magnon speeds that we would give as values by a median 3%, and one in ten by over 14%, and it reversed the order's stability against small turns in 9 of the metals.", "The remaining notes are on the crystal's structure and ground state.", "The magnetic order is undecided, since the lowest states are too close to rank with confidence.", "The Zn ions lie on a symmetry axis and, by a rough count from the net moment, may have their d level partly filled. Uniform strains that split it led to no clearly lower state, but no run started from a Jahn–Teller distortion that alternates from ion to ion. So r²SCAN could have missed a gap that needs such a distortion, or an order of the orbitals or charges."]}, "run_times": {"this_property": ["r²SCAN single point (20 atoms, 64 k-points, spin-polarised, light settings): 16 s on 4 vCPUs (Intel Xeon).", "r²SCAN single point with exchange couplings (20 atoms, 392 k-points, spin-polarised): 10 min on 8 vCPUs (Intel Xeon).", "UppASD, classical Heisenberg Monte Carlo temperature scan with the model's ground state and spin waves (2 spins and 380 couplings per cell, supercells of some thousands of spins): 2.3 min on 2 vCPUs (AMD EPYC).", "Together these used 88 vCPU-minutes."]}}